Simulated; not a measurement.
{"subject": "Diffusion of B along the coincidence interface of Cu(111) with Ru(0001)", "series": ["Solutes and the host's own atoms diffusing along the coincidence interface of Cu(111) with Ru(0001), in which the moving element changes", "Diffusion of B along interfaces of Cu (fcc), in which the liner or cap changes"], "method": "Plane-wave PAW r²SCAN, at a cutoff of 450 eV, with no spin–orbit coupling, zero-point energy, tunnelling or entropy. The periodic cell has 139 sites and one defect, 9.1 Å from its images. Its size is fixed, as are the atoms at its second interface, 14.7 Å away through the Cu and 8.7 Å on the other side. The perfect crystal's cell has 108 sites, and meshes that are about as dense. A learned potential proposed the defect's forms and the hops between them, some of several atoms at once, from 4.5 Å into the Cu, where heights are negative, to 1.0 Å beyond the interface. The guest wasn't tried on the sites of the Ru or inside that, where it may lie lower. An optimiser of ours then relaxed on r²SCAN's forces the forms that might be lowest, and the forms and saddles of the lowest routes, aiming at 0.03 eV/Å, on 6 k-points and with a Gaussian smearing of 0.25 eV. Those runs had no spin. Hops in which atoms pass from site to site in a ring round the cell were left out. Each relaxed hop was traced from end to end, in steps that move no atom by more than about 1 Å, so a short one may have no points but its ends and its top. No frequencies were calculated. Each energy is a single point on 35 k-points, with a search for lower electronic states, extrapolated from a smearing of 0.15 eV. There the program solves a few k-points and interpolates to the rest, and the search's trials take a coarser mesh. The other methods are such single points on r²SCAN's deciding structures, on 35 k-points, scaled to their own volume of Cu: PBEsol (360 eV, lengths × 0.9964) and RPBE (360 eV, lengths × 1.0269). Lengths, charges and moments are r²SCAN's. A route is a chain of hops that carries B on without end, at least partly along the named direction, and its migration barrier is its highest point over that defect's lowest form. Each activation energy counts from the lowest state in its own cell, so where the interface binds the mover it can have a higher one than the crystal and still carry more. An activation energy adds the cost of forming that defect from the lowest state of B in the same cell, with the host's atoms taken from or given to the perfect crystal. B was made to travel only as an interstitial.", "known_errors": "In random cases without a gap, a second search, twice as hard and on another potential, changed the easiest direction's value by 0.03 eV on average (2% of the mean value), and by over 0.1 eV in 4 of 32, and the other direction's by 0.02 eV on average (1% of the mean value), and by over 0.1 eV in 3 of 32. In tests, mostly of metals' grain boundaries, a new search in a cell of about twice the area changed the easiest direction's value by 0.15 eV on average (8% of the mean value), and by over 0.1 eV in 7 of 12, and the other direction's by 0.13 eV on average (6% of the mean value), and by over 0.1 eV in 3 of 11. One ordered boundary or interface at 0 K isn't a real one, which is more disordered and has many routes.", "lab_check": "This sort missed its lab check, of activation energies along wires' interfaces. Differences between liners or caps were off by 0.39 eV, or 128% of their measured size. Real liners and caps are often amorphous, and ours are crystals.", "clean_interface": {"method": "r²SCAN", "surface_cells_of_wire_and_partner": [13, 12], "angle_between_their_shortest_lattice_vectors_deg": 16.1, "wire_strain_percent": 0, "partner_principal_strains_percent": [-2.7, -2.7], "wire_thickness_A": 14.7, "partner_thickness_A": 8.7, "wire_atoms_in_a_full_layer": 13, "wire_atoms_added_at_the_interface": 0, "wires_outer_layers": [{"atoms": 13, "spacing_from_the_partners_first_layer_A": 2.29}], "pairs_across_the_interface": {"Cu-Ru": {"shortest_A": 2.47, "within_3.34_A": {"pairs_per_nm2": 58.4, "mean_A": 2.85}}}, "work_of_separation_J_m2": 3.27, "work_of_parting_one_layer_within_the_wire_J_m2": 3.22, "found_by": "learned potentials' searches over translations and the number of the wire's atoms, with the lowest forms relaxed in r²SCAN. The orientation and termination were chosen, and the interface was kept sharp."}, "doubts": ["Some of these results are doubtful; see the notes after them."], "in_the_perfect_crystal": [{"defect": "B on a site", "searched": {"PET-MAD": {"starts": 5, "forms": 2}, "r²SCAN": {"forms": 2}}, "forms": [{"form": "A", "B": {"neighbours_A": {"Cu": [2.41, 2.41, 2.43, 2.44, 2.44, 2.46, 2.47, 2.49, 2.49, 2.5, 2.52, 2.53]}, "next_atom_beyond_those_A": 3.53, "Voronoi_volume_A3": 10.6, "from_the_nearest_Cu_site_A": 0.07, "Bader_charge_e": -0.37}, "over_the_lowest_form_eV": {"r²SCAN": 0.0}}], "lowest_form_over_the_lowest_state_of_B_here_eV": {"r²SCAN": 0.14, "PBEsol": 0.09, "RPBE": 0.42}}, {"defect": "B as an interstitial", "searched": {"PET-MAD": {"starts": 19, "forms": 1, "paths": 3}, "r²SCAN": {"forms": 1, "paths": 1}}, "forms": [{"form": "A", "B": {"neighbours_A": {"Cu": [1.94, 1.94, 1.94, 1.94, 1.94, 1.94]}, "next_atom_beyond_those_A": 3.11, "Voronoi_volume_A3": 7.3, "Bader_charge_e": -0.25}, "over_the_lowest_form_eV": {"r²SCAN": 0.0}}], "lowest_form_over_the_lowest_state_of_B_here_eV": {"r²SCAN": 0.0, "PBEsol": 0.0, "RPBE": 0.0}, "main_hops": [{"hop": 1, "between_forms": ["A", "A"], "atoms_that_move_A": [["B", 2.53]], "B_at_the_top": {"neighbours_A": {"Cu": [1.82, 1.82, 2.11, 2.12, 2.12, 2.12]}, "next_atom_beyond_those_A": 2.83, "Voronoi_volume_A3": 8.0, "Bader_charge_e": -0.16}, "top_over_its_two_ends_eV": {"r²SCAN": [0.96, 0.96]}, "top_over_the_lowest_form_eV": {"r²SCAN": 0.96}}], "lowest_route_in_any_direction": {"hops_in_a_repeat": 1, "repeat_A": 2.53, "highest_hop": 1, "migration_barrier_eV": {"r²SCAN": 0.96, "PBEsol": 0.98, "RPBE": 0.88}}}], "at_the_interface": [{"defect": "B on a site", "searched": {"PET-MAD": {"starts": 26, "forms": 10}, "r²SCAN": {"forms": 2}}, "forms": [{"form": "A", "B": {"height_A": -0.34, "neighbours_A": {"Cu": [1.99, 1.99, 1.99], "Ru": [2.1, 2.11, 2.11]}, "next_atom_beyond_those_A": 3.11, "Voronoi_volume_A3": 8.8, "from_the_nearest_Cu_site_A": 0.74, "Bader_charge_e": -0.23}, "host_atoms_well_off_their_sites": 6, "over_the_lowest_form_eV": {"r²SCAN": 0.0}}, {"form": "B", "B": {"height_A": -1.63, "neighbours_A": {"Ru": [1.96], "Cu": [2.15, 2.16, 2.16, 2.47, 2.5, 2.5, 2.51, 2.53, 2.53]}, "next_atom_beyond_those_A": 3.34, "Voronoi_volume_A3": 9.4, "from_the_nearest_Cu_site_A": 0.54, "Bader_charge_e": -0.12}, "host_atoms_well_off_their_sites": 1, "over_the_lowest_form_eV": {"r²SCAN": 0.09}}], "lowest_form_over_the_lowest_state_of_B_here_eV": {"r²SCAN": 0.32, "PBEsol": 0.29, "RPBE": 0.38}}, {"defect": "B as an interstitial", "searched": {"PET-MAD": {"starts": 105, "forms": 22, "paths": 61}, "r²SCAN": {"forms": 7, "paths": 7}}, "forms": [{"form": "A", "B": {"height_A": -0.11, "neighbours_A": {"Cu": [1.97, 2.01, 2.04], "Ru": [2.02, 2.05, 2.05]}, "next_atom_beyond_those_A": 2.99, "Voronoi_volume_A3": 8.6, "Bader_charge_e": -0.11}, "over_the_lowest_form_eV": {"r²SCAN": 0.0}}, {"form": "B", "B": {"height_A": -0.15, "neighbours_A": {"Cu": [1.93, 2.0, 2.18, 2.45], "Ru": [2.0, 2.08, 2.11]}, "next_atom_beyond_those_A": 3.21, "Voronoi_volume_A3": 8.4, "Bader_charge_e": -0.14}, "over_the_lowest_form_eV": {"r²SCAN": 0.19}}, {"form": "C", "B": {"height_A": -0.25, "neighbours_A": {"Cu": [1.93, 1.95, 2.14, 2.42], "Ru": [2.04, 2.11, 2.13]}, "next_atom_beyond_those_A": 3.07, "Voronoi_volume_A3": 8.5, "Bader_charge_e": -0.17}, "over_the_lowest_form_eV": {"r²SCAN": 0.45}}, {"form": "D", "B": {"height_A": -0.18, "neighbours_A": {"Cu": [1.91, 2.06, 2.13, 2.4], "Ru": [1.98, 2.12, 2.14]}, "next_atom_beyond_those_A": 3.17, "Voronoi_volume_A3": 8.5, "Bader_charge_e": -0.15}, "atoms_between_sites": ["B", "Cu", "Cu", "Cu", "Cu"], "host_atoms_well_off_their_sites": 3, "over_the_lowest_form_eV": {"r²SCAN": 0.51}}, {"form": "E", "B": {"height_A": -0.19, "neighbours_A": {"Cu": [1.95, 1.95, 1.96], "Ru": [2.06, 2.06, 2.07]}, "next_atom_beyond_those_A": 2.99, "Voronoi_volume_A3": 8.1, "Bader_charge_e": -0.17}, "over_the_lowest_form_eV": {"r²SCAN": 0.58}}], "lowest_form_over_the_lowest_state_of_B_here_eV": {"r²SCAN": 0.0, "PBEsol": 0.0, "RPBE": 0.0}, "main_hops": [{"hop": 1, "between_forms": ["A", "C"], "atoms_that_move_A": [["B", 1.5]], "B_at_the_top": {"height_A": -0.18, "neighbours_A": {"Cu": [1.91, 1.99, 2.04], "Ru": [1.97, 1.99]}, "next_atom_beyond_those_A": 2.55, "Voronoi_volume_A3": 8.6, "Bader_charge_e": -0.08}, "top_over_its_two_ends_eV": {"r²SCAN": [0.59, 0.14]}, "top_over_the_lowest_form_eV": {"r²SCAN": 0.59}}, {"hop": 2, "between_forms": ["C", "B"], "atoms_that_move_A": [["B", 1.38]], "B_at_the_top": {"height_A": -0.21, "neighbours_A": {"Cu": [1.92, 1.94, 2.08], "Ru": [1.98, 1.99]}, "next_atom_beyond_those_A": 2.48, "Voronoi_volume_A3": 8.6, "Bader_charge_e": -0.11}, "top_over_its_two_ends_eV": {"r²SCAN": [0.16, 0.42]}, "top_over_the_lowest_form_eV": {"r²SCAN": 0.61}}, {"hop": 3, "between_forms": ["D", "E"], "atoms_that_move_A": [["B", 1.83], ["Cu", 1.13]], "B_at_the_top": {"height_A": -0.07, "neighbours_A": {"Cu": [1.89, 1.97, 2.28], "Ru": [1.98, 2.04, 2.07]}, "next_atom_beyond_those_A": 2.65, "Voronoi_volume_A3": 8.4, "Bader_charge_e": -0.08}, "top_over_its_two_ends_eV": {"r²SCAN": [0.23, 0.15]}, "top_over_the_lowest_form_eV": {"r²SCAN": 0.74}}, {"hop": 4, "between_forms": ["C", "D"], "atoms_that_move_A": [["B", 1.53], ["Cu", 1.07]], "B_at_the_top": {"height_A": -0.24, "neighbours_A": {"Cu": [1.91, 1.99, 2.07], "Ru": [1.96, 2.05]}, "next_atom_beyond_those_A": 2.58, "Voronoi_volume_A3": 8.7, "Bader_charge_e": -0.1}, "top_over_its_two_ends_eV": {"r²SCAN": [0.37, 0.3]}, "top_over_the_lowest_form_eV": {"r²SCAN": 0.81}}], "lowest_route_along_[-101]": {"hops_in_a_repeat": 8, "repeat_A": {"[-101]": 8.85, "[1-21]": 2.19}, "highest_hop": 4, "migration_barrier_eV": {"r²SCAN": 0.81, "PBEsol": 0.8, "RPBE": 0.78}}, "lowest_route_along_[1-21]": {"hops_in_a_repeat": 8, "repeat_A": {"[-101]": 8.85, "[1-21]": 2.19}, "highest_hop": 4, "migration_barrier_eV": {"r²SCAN": 0.81, "PBEsol": 0.8, "RPBE": 0.78}}}], "result": {"in the perfect crystal": {"carried_in_r²SCAN_by": "B as an interstitial", "activation_energy_eV": {"r²SCAN": 0.96, "PBEsol": 0.98, "RPBE": 0.88}}, "along [-101]": {"carried_in_r²SCAN_by": "B as an interstitial", "activation_energy_eV": {"r²SCAN": 0.81, "PBEsol": 0.8, "RPBE": 0.78}}, "along [1-21]": {"carried_in_r²SCAN_by": "B as an interstitial", "activation_energy_eV": {"r²SCAN": 0.81, "PBEsol": 0.8, "RPBE": 0.78}}, "segregation_energy_eV_negative_if_bound": {"r²SCAN": -1.69, "PBEsol": -1.62, "RPBE": -1.74}, "easiest_top_over_the_lowest_state_in_the_perfect_crystal_eV": {"r²SCAN": -0.88, "PBEsol": -0.82, "RPBE": -0.96}, "easiest_direction_less_the_perfect_crystal_eV": {"r²SCAN": -0.14, "PBEsol": -0.18, "RPBE": -0.1}, "agreement": "The methods agree on the sign. In r²SCAN, PBEsol and RPBE the activation energy is lower along the interface. They span 0.08 eV, or 44% of the largest.", "with_the_segregation_energy_counted": {"about": "That difference plus the segregation energy is the change in the activation energy of the flux of B, while it's dilute and in equilibrium with the perfect crystal. A strongly bound one soon fills its sites, and then gains less.", "easiest_direction_less_the_perfect_crystal_eV": {"r²SCAN": -1.83, "PBEsol": -1.8, "RPBE": -1.84}, "agreement": "The methods agree on the sign. In r²SCAN, PBEsol and RPBE that flux has a lower activation energy along the interface. They span 0.04 eV, or 2% of the largest."}, "log10_rates": {"about": "The common logarithm of (kT/h) exp(−E/kT), per second, with that activation energy as E. The prefactor is assumed, and entropies and correlation are left out, so it may be off by a few powers of ten.", "at_100_C": {"easiest direction": {"r²SCAN": 2.0, "PBEsol": 2.1, "RPBE": 2.4, "spread": 0.4}, "perfect crystal": {"r²SCAN": -0.1, "PBEsol": -0.3, "RPBE": 1.0, "spread": 1.3}}, "at_400_C": {"easiest direction": {"r²SCAN": 7.1, "PBEsol": 7.2, "RPBE": 7.3, "spread": 0.2}, "perfect crystal": {"r²SCAN": 6.0, "PBEsol": 5.8, "RPBE": 6.6, "spread": 0.8}}}}, "structures": {"of": "B as an interstitial, at the interface, relaxed in r²SCAN", "cell_A": [[8.8487, 2.1895, 0.0], [-6.3205, 6.5684, 0.0], [0.0, 0.0, 23.3596]], "interface_at_z_A": 11.68, "symbols": "Cu Cu Cu Cu Cu Cu Cu Cu Cu Cu Cu Cu Cu Ru Ru Ru Ru Ru Ru Ru Ru Ru Ru Ru Ru Cu Cu Cu Cu Cu Cu Cu Cu Cu Cu Cu Cu Cu Cu Cu Cu Cu Cu Cu Cu Cu Cu Cu Cu Cu Cu Cu Cu Cu Cu Cu Cu Cu Cu Cu Cu Cu Cu Cu Cu Cu Cu Cu Cu Cu Cu Cu Cu Cu Cu Cu Cu Cu Cu Cu Cu Cu Cu Cu Cu Cu Cu Cu Cu Cu Ru Ru Ru Ru Ru Ru Ru Ru Ru Ru Ru Ru Ru Ru Ru Ru Ru Ru Ru Ru Ru Ru Ru Ru Ru Ru Ru Ru Ru Ru Ru Ru Ru Ru Ru Ru Cu Cu Cu Cu Cu Cu Cu Cu Cu Cu Cu Cu Cu B", "lowest_form_A": [[6.8, 3.75, 21.5], [-3.46, 3.74, 21.6], [-4.78, 5.82, 21.5], [0.41, 1.44, 21.44], [-0.87, 3.7, 21.48], [-2.17, 5.87, 21.46], [3.01, 1.43, 21.48], [1.75, 3.52, 21.5], [0.4, 5.75, 21.46], [5.54, 1.46, 21.46], [4.34, 3.64, 21.6], [2.89, 5.7, 21.6], [1.63, 7.96, 21.48], [-6.3, 6.56, 19.22], [5.71, 5.42, 19.2], [6.29, 2.88, 19.21], [0.62, 6.95, 19.21], [3.18, 6.23, 19.2], [3.74, 3.63, 19.2], [-1.93, 7.63, 19.21], [1.25, 4.4, 19.21], [1.86, 1.82, 19.22], [-3.76, 5.81, 19.21], [-1.25, 5.08, 19.21], [-0.64, 2.51, 19.22], [8.04, 2.85, 0.17], [-2.1, 2.89, 0.22], [-3.37, 5.11, 0.23], [1.7, 0.7, 0.17], [0.41, 2.86, 0.17], [-0.86, 5.07, 0.19], [-2.07, 7.27, 0.18], [2.98, 2.86, 0.21], [1.66, 5.01, 0.22], [0.44, 7.22, 0.18], [5.54, 2.86, 0.22], [4.23, 5.06, 0.27], [2.95, 7.23, 0.21], [-5.85, 6.48, 2.24], [-0.81, 2.09, 2.24], [-2.08, 4.3, 2.27], [-3.33, 6.51, 2.26], [1.72, 2.11, 2.24], [0.43, 4.28, 2.25], [-0.81, 6.48, 2.24], [4.26, 2.12, 2.26], [2.98, 4.29, 2.28], [1.73, 6.47, 2.25], [6.8, 2.09, 2.25], [5.52, 4.29, 2.28], [4.26, 6.49, 2.29], [-2.05, 5.73, 4.31], [3.01, 1.36, 4.32], [1.73, 3.53, 4.31], [0.48, 5.71, 4.29], [5.54, 1.35, 4.3], [4.27, 3.54, 4.33], [3.01, 5.72, 4.32], [1.76, 7.9, 4.29], [6.81, 3.52, 4.32], [-3.31, 3.53, 4.34], [-4.56, 5.73, 4.32], [0.49, 1.33, 4.3], [-0.79, 3.51, 4.31], [-0.76, 4.94, 6.34], [-2.02, 7.16, 6.36], [3.01, 2.79, 6.39], [1.76, 4.96, 6.35], [0.51, 7.15, 6.32], [5.55, 2.78, 6.36], [4.29, 4.97, 6.41], [3.06, 7.16, 6.35], [8.1, 2.76, 6.36], [-2.02, 2.75, 6.4], [-3.27, 4.96, 6.4], [1.8, 0.59, 6.38], [0.5, 2.73, 6.35], [0.53, 4.12, 8.35], [-0.73, 6.36, 8.34], [4.27, 2.04, 8.41], [3.03, 4.24, 8.48], [1.83, 6.42, 8.34], [6.82, 2.02, 8.36], [5.55, 4.2, 8.47], [4.35, 6.41, 8.47], [-5.73, 6.41, 8.41], [-0.75, 1.96, 8.48], [-1.98, 4.15, 8.45], [-3.22, 6.38, 8.46], [1.8, 2.0, 8.48], [7.83, 3.3, 12.83], [4.61, 6.56, 12.83], [5.28, 4.03, 12.84], [-0.48, 8.1, 12.86], [2.17, 7.29, 12.82], [2.74, 4.69, 12.84], [3.36, 2.22, 12.83], [0.16, 5.39, 12.8], [0.8, 2.9, 12.82], [1.47, 0.37, 12.81], [-2.39, 6.23, 12.84], [-1.72, 3.66, 12.82], [2.52, 8.75, 14.94], [5.67, 5.47, 14.97], [6.32, 2.93, 14.96], [0.62, 6.92, 14.94], [3.15, 6.18, 14.96], [3.78, 3.65, 14.96], [-1.91, 7.66, 14.94], [1.25, 4.38, 14.92], [1.88, 1.82, 14.94], [-3.81, 5.83, 14.96], [-1.29, 5.11, 14.93], [-0.65, 2.55, 14.95], [7.79, 3.26, 17.12], [4.63, 6.56, 17.12], [5.25, 3.99, 17.12], [-0.43, 8.01, 17.09], [2.1, 7.29, 17.11], [2.72, 4.74, 17.13], [3.36, 2.18, 17.1], [0.2, 5.47, 17.08], [0.83, 2.91, 17.1], [-4.85, 6.92, 17.1], [-2.32, 6.19, 17.1], [-1.69, 3.64, 17.1], [1.83, 7.96, 10.34], [-3.23, 3.43, 10.59], [-0.63, 3.4, 10.53], [-4.48, 5.64, 10.56], [3.06, 1.16, 10.55], [-1.88, 5.52, 10.49], [5.5, 1.22, 10.33], [1.88, 3.43, 10.56], [4.28, 3.42, 10.56], [0.65, 5.52, 10.24], [6.76, 3.45, 10.54], [3.11, 5.74, 10.55], [0.54, 1.28, 10.58], [0.58, 6.98, 11.57]], "top_of_the_easiest_route_A": [[6.8, 3.75, 21.5], [-3.46, 3.74, 21.6], [-4.78, 5.82, 21.5], [0.41, 1.44, 21.44], [-0.87, 3.7, 21.48], [-2.17, 5.87, 21.46], [3.01, 1.43, 21.48], [1.75, 3.52, 21.5], [0.4, 5.75, 21.46], [5.54, 1.46, 21.46], [4.34, 3.64, 21.6], [2.89, 5.7, 21.6], [1.63, 7.96, 21.48], [-6.3, 6.56, 19.22], [5.71, 5.42, 19.2], [6.29, 2.88, 19.21], [0.62, 6.95, 19.21], [3.18, 6.23, 19.2], [3.74, 3.63, 19.2], [-1.93, 7.63, 19.21], [1.25, 4.4, 19.21], [1.86, 1.82, 19.22], [-3.76, 5.81, 19.21], [-1.25, 5.08, 19.21], [-0.64, 2.51, 19.22], [8.07, 2.95, 0.17], [-2.06, 2.98, 0.21], [-3.34, 5.2, 0.22], [1.73, 0.79, 0.17], [0.45, 2.96, 0.17], [-0.82, 5.16, 0.18], [-2.04, 7.36, 0.18], [3.01, 2.96, 0.21], [1.7, 5.11, 0.23], [0.47, 7.31, 0.19], [5.58, 2.95, 0.22], [4.26, 5.15, 0.27], [2.98, 7.32, 0.22], [-5.79, 6.67, 2.25], [-0.74, 2.28, 2.25], [-2.02, 4.48, 2.26], [-3.27, 6.68, 2.25], [1.78, 2.29, 2.24], [0.5, 4.47, 2.26], [-0.75, 6.66, 2.25], [4.32, 2.29, 2.25], [3.04, 4.47, 2.28], [1.78, 6.66, 2.27], [6.86, 2.27, 2.25], [5.59, 4.47, 2.27], [4.31, 6.67, 2.28], [-1.96, 5.98, 4.32], [3.1, 1.61, 4.3], [1.82, 3.8, 4.31], [0.56, 5.99, 4.31], [5.63, 1.6, 4.3], [4.36, 3.79, 4.31], [3.1, 5.99, 4.33], [1.85, 8.18, 4.32], [6.9, 3.79, 4.31], [-3.22, 3.79, 4.32], [-4.48, 5.99, 4.32], [0.58, 1.61, 4.31], [-0.69, 3.8, 4.31], [-0.65, 5.32, 6.38], [-1.91, 7.5, 6.36], [3.13, 3.12, 6.35], [1.86, 5.33, 6.36], [0.63, 7.51, 6.36], [5.68, 3.11, 6.34], [4.41, 5.3, 6.36], [3.17, 7.49, 6.4], [8.24, 3.13, 6.38], [-1.87, 3.12, 6.34], [-3.17, 5.28, 6.39], [1.89, 0.92, 6.38], [0.62, 3.14, 6.38], [0.67, 4.66, 8.48], [-0.58, 6.86, 8.39], [4.42, 2.48, 8.38], [3.12, 4.66, 8.36], [1.93, 6.86, 8.45], [7.03, 2.48, 8.4], [5.8, 4.65, 8.33], [4.47, 6.75, 8.5], [-5.62, 6.8, 8.48], [-0.56, 2.45, 8.48], [-1.81, 4.62, 8.45], [-3.11, 6.75, 8.41], [1.91, 2.42, 8.42], [7.79, 3.22, 12.81], [4.59, 6.53, 12.82], [5.31, 3.98, 12.79], [-0.47, 7.93, 12.8], [2.05, 7.21, 12.82], [2.73, 4.69, 12.8], [3.28, 2.06, 12.94], [0.16, 5.39, 12.83], [0.8, 2.88, 12.82], [1.41, 0.34, 12.84], [-2.39, 6.13, 12.84], [-1.71, 3.58, 12.82], [2.49, 8.7, 14.96], [5.65, 5.44, 14.96], [6.29, 2.87, 14.92], [0.6, 6.89, 14.93], [3.14, 6.15, 14.95], [3.76, 3.62, 14.96], [-1.92, 7.61, 14.95], [1.25, 4.34, 14.92], [1.83, 1.78, 15.02], [-3.84, 5.79, 14.96], [-1.3, 5.06, 14.93], [-0.67, 2.51, 14.95], [7.77, 3.24, 17.1], [4.62, 6.54, 17.12], [5.25, 3.97, 17.11], [-0.44, 7.99, 17.09], [2.08, 7.26, 17.1], [2.72, 4.72, 17.12], [3.35, 2.16, 17.11], [0.19, 5.45, 17.07], [0.82, 2.9, 17.11], [-4.86, 6.9, 17.12], [-2.33, 6.17, 17.08], [-1.7, 3.62, 17.09], [1.91, 8.43, 10.55], [-2.94, 4.1, 10.58], [-0.42, 3.97, 10.59], [-4.33, 6.04, 10.54], [3.16, 1.56, 10.4], [-1.65, 6.17, 10.46], [5.73, 1.93, 10.35], [2.04, 3.84, 10.51], [4.51, 4.37, 10.27], [0.74, 6.26, 10.53], [7.0, 4.09, 10.54], [3.14, 6.24, 10.59], [0.68, 1.69, 10.56], [-4.61, 0.69, 11.44]]}, "notes_on_the_results": {"doubts": ["For B as an interstitial, at the interface: at its highest point in either direction the two sides have sheared by 0.4 Å, which one defect couldn't do to a wide interface, so that barrier may depend on the cell's width."]}, "run_times": ["search for forms and paths on the learned potential PET-MAD, 12 runs (108 to 140 atoms): 2 to 397 s each on 8 vCPUs (AMD EPYC, Intel Xeon).", "search for forms and paths on the learned potential PET-MAD (140 atoms): 1,073 s on 16 vCPUs (Intel Xeon).", "force constants on the learned potential PET-MAD, from which DFT's optimiser starts, 7 runs (139 to 140 atoms): 41 to 135 s each on 8 vCPUs (AMD EPYC, Intel Xeon).", "r²SCAN relaxations of forms, paths and saddles in the DFT code, 7 runs (139 to 140 atoms): 16 to 95 s each on one H100.", "r²SCAN single point, with a search for lower electronic states, in the DFT code, 14 runs (108 to 140 atoms): 35 to 70 s each on one H100.", "PBEsol stresses of the perfect crystal, for its lattice, in the DFT code (1 atoms): 4 s on 16 vCPUs (AMD EPYC).", "PBEsol single point, with a search for lower electronic states, in the DFT code, 3 runs (139 to 140 atoms): 27 to 30 s each on one H100.", "RPBE stresses of the perfect crystal, for its lattice, in the DFT code (1 atoms): 5 s on 16 vCPUs (AMD EPYC).", "RPBE single point, with a search for lower electronic states, in the DFT code, 3 runs (139 to 140 atoms): 27 to 31 s each on one H100.", "r²SCAN single point, with a search for lower electronic states, in the DFT code (139 atoms): 76 s on one H200.", "PBEsol single point, with a search for lower electronic states, in the DFT code (139 atoms): 24 s on one H200.", "RPBE single point, with a search for lower electronic states, in the DFT code (139 atoms): 26 s on one H200.", "r²SCAN relaxations of forms, paths and saddles in the DFT code, 3 runs (108 to 109 atoms): 324 to 870 s each on 8 vCPUs (AMD EPYC 9755, Intel Xeon).", "PBEsol single point, with a search for lower electronic states, in the DFT code, 4 runs (108 to 109 atoms): 311 to 765 s each on 8 vCPUs (AMD EPYC, AMD EPYC 9755).", "RPBE single point, with a search for lower electronic states, in the DFT code, 4 runs (108 to 109 atoms): 339 to 686 s each on 8 vCPUs (AMD EPYC, AMD EPYC 9755).", "r²SCAN single point, with a search for lower electronic states, in the DFT code (108 atoms): 371 s on 16 vCPUs (AMD EPYC)."]}